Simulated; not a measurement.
{"formula": "Bi2ZnO4", "space_group": "C2/m", "property": "Bader charges", "method": {"name": "r²SCAN+rVV10, with Bader's analysis of the density", "program": "our DFT code", "known_error": "In our tests on over 100 crystals, our DFT code's and VASP's mean charges of an element differed by 0.01 e in the median, and by about 0.3 e at most, in perchlorates, where our DFT code's match a calculation with all the electrons."}, "notes": ["A Bader charge is not an oxidation state: in a salt it's usually smaller, and in an alloy it also counts how the atoms share the space.", "Our own script averages the atoms' charges, and gives any maximum of the density on a bond between two like atoms of a non-metal or metalloid to those atoms.", "The values leave out spin–orbit coupling.", "The remaining notes are on the crystal's structure and ground state.", "The gap of an oxide of Zn, Cd, In or tetravalent Sn in r²SCAN+rVV10 is often half the real one.", "With spin–orbit coupling a gap in r²SCAN+rVV10 is usually too narrow, so it needn't be nearer the real one than the gap without."], "caution": "The crystal's structure or ground state is in some doubt; see the notes after the results.", "structure": {"cell": {"a": 10.201, "b": 3.371, "c": 13.038, "beta": 112.34}, "sites": [["Bi", "4i", 0.2123, 0, 0.3657], ["Bi", "4i", 0.3422, 0, 0.1346], ["Zn", "2a", 0, 0, 0], ["Zn", "2c", 0, 0, 0.5], ["O", "4i", 0.0098, 0, 0.8529], ["O", "4i", 0.1547, 0, 0.6522], ["O", "4i", 0.3411, 0, 0.9696], ["O", "4i", 0.3744, 0, 0.53]], "relaxed_in": "r²SCAN+rVV10", "starting_structure": "a guess, made by putting other elements into a structure that a learned potential had relaxed, and scaling its cell"}, "values": {"mean_charges_e": {"Bi": 1.84, "Zn": 1.33, "O": -1.25}, "mean_basin_volumes_Å3": {"Bi": 19.7, "Zn": 9.2, "O": 13.7}}, "ground_state": {"method": "r²SCAN+rVV10", "program": "our DFT code", "energy_above_hull_meV_per_atom": 84, "magnetic_order": "none"}, "notes_on_the_results": {"notes": ["The remaining notes are on the crystal's structure and ground state.", "The crystal's relaxation moved far from the starting structure.", "Another structure of this formula, one built by analogy with a form of ZnSb₂O₄, in space group P4_2/mbc, lies 30 meV per atom below the crystal."]}, "run_times": {"this_property": ["Our DFT code, r²SCAN+rVV10 single point with Bader charges (14 atoms, 225 k-points): 12 s on 16 vCPUs (AMD EPYC)."]}}